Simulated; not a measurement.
{"material": "P-3m1 La₂O₃(0001) on Fm-3m CdF₂(111)", "family": "junctions of semiconductors and insulators", "design": {"substrate": "CdF2", "film": "La2O3", "fit": 1}, "method": "One abrupt interface between two stoichiometric slabs in vacuum, at 0 K, with the film strained to the substrate. Indices are on the axes of each space group's standard setting. Each crystal was relaxed beforehand in r²SCAN+rVV10 in VASP. The learned potential PET-MAD ranked its faces and endings, and with D3 chose the arrangement, and but for magnetic metals and some other magnets set the film's thinning and inner displacements and each slab's far face, which DFT holds as they are. r²SCAN+rVV10 in our DFT code (PAW, 480 eV, dipole correction) relaxed up to 6 Å on each side of the interface, and the same atoms of each slab alone, for up to three pairs of endings. The values are those of the pair with the highest work of separation less the cost of its two cuts, which is the potential's less what the bare slabs gain in DFT. Band edges are those of the unstrained bulk crystals in HSE06, plus any spin–orbit shift from r²SCAN in VASP, lined up by the atoms' potentials in each slab's middle, and followed to the interface along any field there.", "check_against_measurements": {"summary": "The valence offsets were compared with published measurements on 103 pairs, whatever face was measured, and the conduction offsets on 40, many of them derived from measured gaps. They were 0.91 and 0.93 eV off (root mean square). Half of the valence offsets were within 0.38 eV, but 19 missed by over 1 eV, and the worst by 3.9 eV. Sorted afterwards, those with a face that is said to be made neutral by a partly filled plane, or with a warning of a field, did no better than predicting no change, and those with a gap of over 6 eV were about 1.2 eV off. The work and the dipole are unchecked. About a fifth of the library was added after this comparison: most of its magnets, ordered alloys and semimetals, every crystal of over 24 atoms, and those with Pr, Nd or a noble gas.", "properties": {"valence offset": {"bar": "missed, with a mean error in a change of 0.92 eV, against a bar of 0.35 and 1.76 for predicting no change", "least_change_taken_as_resolved": "0.95 eV"}, "conduction offset": {"bar": "missed, with a mean error in a change of 0.70 eV, against a bar of 0.35 and 1.42 for predicting no change", "least_change_taken_as_resolved": "0.95 eV"}}}, "known_limit": "Our DFT code often warns that a k-mesh, which is shifted off Γ, lacks the crystal's symmetry. For 107 bulk crystals with that warning, the HSE06 gaps were within 0.1 eV of VASP's. Its effect on the slabs is untested.", "warnings": ["Nothing tests how far the two crystals would react in time, or whether this interface could be grown. Other faces, endings or oxygen contents can give very different values."], "substrate": {"formula": "CdF2", "space_group": "Fm-3m", "lattice_lengths_A": [5.378, 5.378, 5.378], "face": "(111)", "cells_in_the_ending": 1, "outer_planes_before_relaxing": "F, Cd at 0.8 Å, F at 1.6 Å", "on_the_relaxed_bare_face": "each element's outermost atom lies at a depth of 0.0 Å for F and 0.8 Å for Cd", "hse06_gap_eV": 5.22, "r2scan_rvv10_gap_without_spin_orbit_coupling_eV": 3.74, "spin_orbit_coupling_included": true, "bare_ionisation_energy_eV": 9.61, "bare_electron_affinity_eV": 4.38}, "film": {"formula": "La2O3", "space_group": "P-3m1", "lattice_lengths_A": [3.924, 3.924, 6.077], "face": "(0001)", "cells_in_the_ending": 1, "outer_planes_before_relaxing": "O, La at 0.7 Å, O at 2.1 Å", "on_the_relaxed_bare_face": "each element's outermost atom lies at a depth of 0.0 Å for O and 0.7 Å for La", "note": "The lattice lengths are the unstrained crystal's, and the bare levels the strained film's.", "hse06_gap_eV": 5.27, "r2scan_rvv10_gap_without_spin_orbit_coupling_eV": 4.18, "spin_orbit_coupling_included": true, "bare_ionisation_energy_eV": 6.72, "bare_electron_affinity_eV": 1.44}, "fit": "1 cell of La₂O₃(0001) on 1 of CdF₂(111), with [2-1-10] along [10-1], in 12.5 Å² and 33 atoms; the film is strained by −3.1% and −3.1% in the plane and +3.9% along its normal", "values": {"valence_offset_eV": 1.77, "conduction_offset_eV": 1.82, "work_of_separation_J_per_m2": 1.42, "shortest_distance_across_A": 2.42, "interface_dipole_eV": -1.12, "alignment": "staggered (type II), with the lower conduction edge in CdF₂ and the higher valence edge in La₂O₃"}, "standard_errors": {}, "definitions": {"valence_offset_eV": "The film's valence edge less the substrate's.", "conduction_offset_eV": "The film's conduction edge less the substrate's.", "work_of_separation_J_per_m2": "The energy to part the interface into two relaxed slabs, with the film still strained.", "shortest_distance_across_A": "The shortest distance between an atom of the substrate and one of the film.", "interface_dipole_eV": "How far joining raises the film's levels against the substrate's, from where a common vacuum level puts them."}, "search": ["the learned potential PET-MAD, with D3's dispersion, relaxed 32 placings, and has a work of separation of 1.57 J/m² for this one", "CdF₂ ends, before relaxing and in one cell of its face, in F, Cd at 0.8 Å, F at 1.6 Å", "La₂O₃ ends, before relaxing and in one cell of its face, in O, La at 0.7 Å, O at 2.1 Å"], "other_endings": [], "bonding": "shortest distance across 2.42 Å (O–Cd, the film's atom first); contacts within 1.17 times their covalent radii and 0.7 Å of both atoms' shortest: O–Cd 8.0 per nm² at 2.42 Å, La–F 8.0 per nm² at 2.46 Å", "structure": {"cell_A": [[3.803, 0.0, 0.0], [-1.902, 3.294, 0.0], [0.0, 0.0, 50.4]], "symbols": "F Cd F F Cd F F Cd F F Cd F F Cd F F Cd F O La O La O O La O La O O La O La O", "substrate_atoms": 18, "positions_from_the_learned_potential_A": [[0.0, 0.0, 7.24], [1.91, 1.1, 8.02], [0.0, 2.2, 8.81], [1.9, 1.1, 10.36], [0.0, 2.2, 11.12], [1.9, 3.29, 11.9], [-0.0, 2.2, 13.44], [-1.9, 3.29, 14.22], [1.9, 1.1, 15.0], [-1.9, 3.29, 16.55], [1.9, 1.1, 17.32], [-0.0, 2.2, 18.1], [1.9, 1.1, 19.68], [-0.0, 2.2, 20.39], [1.9, 3.29, 21.21], [-0.0, 2.2, 22.76], [3.8, 0.0, 23.48], [1.9, 1.1, 24.23], [1.9, 1.09, 43.16], [1.9, 3.29, 42.45], [0.0, 2.2, 40.87], [1.9, 1.09, 39.32], [1.9, 3.29, 38.6], [1.9, 1.09, 36.83], [1.9, 3.29, 36.12], [-0.0, 2.19, 34.56], [1.9, 1.09, 33.01], [1.9, 3.29, 32.3], [1.9, 1.09, 30.55], [1.9, 3.29, 29.79], [-0.0, 2.2, 28.29], [1.9, 1.1, 26.66], [3.8, 0.0, 25.96]], "relaxed_positions_A": [[0.0, 0.0, 7.24], [1.91, 1.1, 8.02], [0.0, 2.2, 8.81], [1.9, 1.1, 10.36], [0.0, 2.2, 11.12], [1.9, 3.29, 11.9], [0.0, 2.2, 13.44], [-1.9, 3.29, 14.22], [1.9, 1.1, 15.0], [-1.9, 3.29, 16.55], [1.9, 1.1, 17.32], [0.0, 2.2, 18.1], [1.9, 1.1, 19.65], [-0.0, 2.2, 20.42], [1.9, 3.29, 21.19], [-0.0, 2.2, 22.73], [3.8, -0.0, 23.51], [1.9, 1.1, 24.21], [1.9, 1.1, 43.15], [1.9, 3.29, 42.45], [0.0, 2.2, 40.87], [1.9, 1.1, 39.32], [1.9, 3.29, 38.59], [1.9, 1.1, 36.82], [1.9, 3.29, 36.12], [0.0, 2.19, 34.56], [1.9, 1.1, 33.0], [1.9, 3.29, 32.29], [1.9, 1.1, 30.5], [1.9, 3.29, 29.79], [-0.0, 2.2, 28.23], [1.9, 1.1, 26.67], [3.8, -0.0, 25.93]], "largest_force_eV_per_A": 0.027}, "notes_on_the_results": {"warnings": ["In the slab of La₂O₃, the elements' potentials have shifted from the bulk's by amounts that differ by 0.31 eV, and their mean places its edges."]}, "run_times": ["structure search with the learned potential PET-MAD and D3 (33 atoms): 107 s on 16 vCPUs (AMD EPYC).", "r²SCAN+rVV10 potentials and edges of a bulk crystal in our DFT code, 2 runs (3 to 5 atoms): 6 to 8 s each on 16 vCPUs (AMD EPYC).", "HSE06 band edges of a bulk crystal in our DFT code, 2 runs (3 to 5 atoms): 5 to 7 s each on 16 vCPUs (AMD EPYC).", "r²SCAN+rVV10 relaxation of a slab in our DFT code, 3 runs (15 to 33 atoms): 24 to 193 s each on 16 vCPUs (Intel Xeon).", "r²SCAN+rVV10 single point of a slab in our DFT code, 3 runs (15 to 33 atoms): 14 to 54 s each on 16 vCPUs (Intel Xeon)."]}